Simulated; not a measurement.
{"formula": "Zr5MnAs3", "space_group": "P6_3/mcm", "property": "magnetocrystalline anisotropy and orbital moments", "method": {"name": "r²SCAN with spin–orbit coupling, in the projected form, by second variation, summed by tetrahedra, without the spins' canting", "program": "dft", "known_error": "On 20 ferromagnetic metals in our tests, given their measured structures and orders, it had the measured easy direction for 16 and the anisotropy constant within a factor of two for 10, but another order can reverse its sign. r²SCAN has no unique form for spins that can tilt. On 60 random magnets with small cells, in the DFT code but with smearing, older PAW data and coarser k-meshes, the spin–orbit part in its multicollinear form, which we trust less, differed from the projected form's by a median of 21%, and had the other sign for 6."}, "notes": ["These values belong to the calculated collinear order, which may well not be the real one, and another order would have others.", "The anisotropy is for 0 K, and includes the dipolar energy. We haven't tested the orbital moments against measurements.", "An element's sites are numbered as they come in the structure.", "The remaining notes are on the crystal's structure and ground state.", "r²SCAN can give a metal moments that are too large, or that the real one lacks, and can choose the wrong order."], "structure": {"cell": {"a": 8.266, "c": 5.614}, "sites": [["Zr", "4d", "1/3", "2/3", 0], ["Zr", "6g", 0.2743, 0, 0.25], ["Mn", "2b", 0, 0, 0], ["As", "6g", 0.62, 0, 0.25]], "relaxed_in": "r²SCAN", "starting_structure": "a guess, made by putting other elements into a known structure and scaling its cell"}, "values": {"anisotropy_constant_MJ_per_m3": -0.14, "anisotropy_energy_meV_per_magnetic_atom": -0.14, "easy_plane_at_right_angles_to": "c", "direction_is_clear_of_the_k_point_error": true, "spin_magnetisation_T": 0.13, "orbital_moments_μB": {"spins along c": {"Zr2": -0.006, "Mn": 0.014}, "spins along a": {"Zr2": -0.009, "Mn": 0.014}}}, "ground_state": {"method": "r²SCAN", "program": "dft", "energy_above_hull_meV_per_atom": 212, "magnetic_order": "ferromagnetic"}, "notes_on_the_results": {"notes": ["Spin–orbit coupling is added to the collinear state by second variation. In r²SCAN the spin moments within atomic spheres are Zr2 −0.22, Mn 2.77, As 0.05 μB.", "The spins lie in the plane at right angles to c. Along c they cost 0.143 meV per magnetic atom more, so K = −0.138 MJ/m³, to within about 0.024 from the k-points and how they are summed.", "In meV per magnetic atom, the energy along a less that along c is made of −0.191 from spin–orbit coupling in second variation with smearing, −0.011 from removing the smearing and +0.059 from the dipolar fields between the atoms (without a sample's shape). Half the change in each element's spin–orbit energy is Zr +0.008, Mn −0.198, As +0.000. That splits what two elements cause together equally between them, and would add up to the first part if second order were exact.", "Orbital moments are means over a site's atoms, projected on orthogonalised (Löwdin) atomic orbitals, in second variation, and positive where parallel to the atom's spin.", "The anisotropy field 2|K|/M would be 2.62 T, but no field, magnetic hardness or energy product is given as a value where μ₀M is under 0.2 T.", "The dipolar part is summed over the spin density of the run without spin–orbit coupling. It leaves out each atom's field on itself, taking an atom to be all the points that lie nearest to it.", "In its projected form, r²SCAN sees the spin density only along the direction that is being tested, so a tilt of the spins away from that direction has no exchange field. Symmetry lets the spins cant when they lie along some of these directions. The projected form leaves out the energy of that canting, which can exceed the whole anisotropy, and reverse its sign.", "The finest k-mesh has 1,400 points. The directions' energies are summed on it by tetrahedra, which have no smearing but converge more slowly with the k-mesh. The density, the spin and orbital moments and the elements' shares have a Gaussian smearing of 0.1 eV. The PAW data and the cutoff, of 528 eV, are the defaults of the DFT code."]}, "run_times": {"this_property": ["r²SCAN single point (18 atoms, 175 k-points, spin-polarised): 72 s on 4 vCPUs (Intel Xeon).", "NumPy and SciPy, dipolar sum over the spin density: 24 s on 4 vCPUs (Intel Xeon).", "r²SCAN single point with force-theorem magnetic anisotropy, continued from the converged state (18 atoms, 175 k-points, 1,400-point k-mesh for the non-self-consistent bands, spin-polarised): 7.0 min on 4 vCPUs (Intel Xeon).", "Together these used 34 vCPU-minutes."]}}